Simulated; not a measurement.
{"solid": "NbP2", "about": "A crystal that was tested as a rival to conductors in their atomic layer deposition. It may be unstable, or no solid at these temperatures. It was relaxed from a database's structure, with no shaking. No other forms were searched, so this needn't be the lowest or the usual one.", "method": "Plane-wave PAW DFT, with no Hubbard U or spin–orbit coupling. rev-vdW-DF2 made the structures, and the other functionals are single points on those. Each energy had a search for lower electronic states, and is extrapolated to no smearing. optB88-vdW is close kin to rev-vdW-DF2, so their agreement shows little, and RPBE has no dispersion, which leaves layered and molecular crystals strained or unbound. Every functional's thermal terms come from rev-vdW-DF2's harmonic phonons (by phonopy), at a fixed volume, with no electronic, magnetic or configurational entropy. Melting, sublimation and other changes of phase are ignored.", "lab_check": "This sort of solid hasn't been checked against measurements here.", "formation_in_eV_an_atom": {"from": "solid Nb and black phosphorus", "static_energy": {"rev-vdW-DF2": -0.745, "r²SCAN+rVV10": -0.794, "optB88-vdW": -0.712, "RPBE": -0.704}, "agreement_on_that": "The methods agree on the sign, and range over 0.09 eV an atom, or 12% of their mean.", "enthalpy_at_298_K": {"rev-vdW-DF2": -0.743, "r²SCAN+rVV10": -0.792, "optB88-vdW": -0.71, "RPBE": -0.702}, "free_energy_at_200_°C": {"rev-vdW-DF2": -0.712, "r²SCAN+rVV10": -0.76, "optB88-vdW": -0.678, "RPBE": -0.67}, "free_energy_at_300_°C": {"rev-vdW-DF2": -0.705, "r²SCAN+rVV10": -0.753, "optB88-vdW": -0.671, "RPBE": -0.664}, "free_energy_at_400_°C": {"rev-vdW-DF2": -0.698, "r²SCAN+rVV10": -0.746, "optB88-vdW": -0.664, "RPBE": -0.657}}, "in_rev-vdW-DF2": {"space_group": "C2/m (12)", "volume_in_Å³_an_atom": 16.04, "shortest_distances_in_Å": {"Nb–Nb": 2.978, "Nb–P": 2.577, "P–P": 2.213}, "structure": {"cell": {"a_Å": 4.746, "b_Å": 4.746, "c_Å": 7.539, "alpha": 117.129, "beta": 117.129, "gamma": 40.436}, "fractional_positions": "Nb 0.8401 0.8401 0.7998; Nb 0.1599 0.1599 0.2002; P 0.5956 0.5956 0.8975; P 0.4044 0.4044 0.1025; P 0.1335 0.1335 0.5262; P 0.8665 0.8665 0.4738"}, "phonons": {"atoms_in_the_supercell": 30, "highest_in_cm⁻¹_with_no_LO–TO_splitting": 446, "zero_point_energy_in_eV_an_atom": 0.051, "entropy_at_298_K_in_J/K_a_mole_of_formula_units": 64.1}}, "run_times": ["rev-vdW-DF2 relaxation of a crystal (6 atoms): 19 s on 16 vCPUs (AMD EPYC).", "rev-vdW-DF2 single point, with a search for lower electronic states (6 atoms): 22 s on 16 vCPUs (AMD EPYC).", "r²SCAN+rVV10 single point, with a search for lower electronic states (6 atoms): 31 s on 16 vCPUs (AMD EPYC).", "optB88-vdW single point, with a search for lower electronic states (6 atoms): 22 s on 16 vCPUs (AMD EPYC).", "RPBE single point, with a search for lower electronic states (6 atoms): 21 s on 16 vCPUs (AMD EPYC).", "rev-vdW-DF2 forces for phonopy's finite displacements, in the DFT code (30 atoms): 92 s on 16 vCPUs (AMD EPYC)."]}